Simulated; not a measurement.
{"material": "Cmce CoGe₂(110) on I-42d CuGaSe₂(101)", "family": "metals on semiconductors and insulators", "design": {"substrate": "CuGaSe2", "film": "CoGe2", "fit": 1}, "method": "One abrupt interface between two stoichiometric slabs in vacuum, at 0 K, with the film strained to the substrate. Indices are on the axes of each space group's standard setting. Each crystal was relaxed beforehand in r²SCAN+rVV10 in VASP. The learned potential PET-MAD ranked its faces and endings, and with D3 chose the arrangement, and but for magnetic metals and some other magnets set the film's thinning and inner displacements and each slab's far face, which DFT holds as they are. r²SCAN+rVV10 in our DFT code (PAW, 480 eV, dipole correction) relaxed up to 6 Å on each side of the interface, and the same atoms of each slab alone, for up to three pairs of endings. The values are those of the pair with the highest work of separation less the cost of its two cuts, which is the potential's less what the bare slabs gain in DFT. That pair's bare film is then compared, by its shape, with a table, made once beforehand, of the substrates that this library's calculations relaxed for the same cut of its face. Here the most like of them lies clearly above the lowest in a cell that tiles this one, of those with no more paired anions. So the film is also started from that lowest slab, strained to fit, and relaxed and run in the same way as the search's. It ends 0.22 J/m² lower, so the work of separation, the film's bare levels and the dipole are that film's. Band edges are those of the unstrained bulk crystals in HSE06, plus any spin–orbit shift, lined up by the atoms' potentials in each slab's middle, and followed to the interface along any field there. The spin–orbit shifts of CuGaSe₂ are from r²SCAN in VASP.", "check_against_measurements": {"summary": "The barriers were compared with published measurements on 249 pairs, whatever face was measured and with a pair's two barriers related by its measured gap, and were 0.45 eV off for electrons and 0.53 for holes (root mean square), with the largest misses on wide gaps. Their differences between two substrates under one metal beat predicting none, though for electrons only narrowly without the gaps of over 5 eV, but those between two metals on one substrate didn't: they were 0.44 eV off against 0.38, though 70% of those measured at 0.2 eV or more had the right sign. The works were compared with those of 62 pairs, mostly from liquid drops on ceramics or glass and then raised by 28% (the median by which the solid metals' calculated surface energies exceed their liquids' measured surface tensions), and were 0.76 J/m² too high on average, most of all on nitrides, SiC and diamond, and their differences were worse than predicting none (1.04 against 0.54 J/m²). The dipole is unchecked. Where two metals' barriers were calculated to differ by 0.65 eV or more, the measured difference was typically a third of that, so a ranking of metals is the calculation's, and may not hold in real contacts. The 25 electron barriers that were calculated at 0.6 eV or less, with 1.5 eV or more for holes, were 0.5 eV too low on average. About a fifth of the library was added after this comparison: most of its magnets, ordered alloys and semimetals, every crystal of over 24 atoms, and those with Pr, Nd or a noble gas. Eleven electron barriers with those metals, seven of them Cr's, were then 0.77 eV off, or 0.43 without Cr on BN, which was 2.2 eV too low. Three more were stopped unfinished.", "properties": {"electron barrier": {"bar": "missed, with an error in a change of substrate of 0.63 eV, against a bar of 0.40 and 1.31 for predicting no change", "least_change_taken_as_resolved": "0.65 eV"}, "hole barrier": {"bar": "missed, with an error in a change of substrate of 0.80 eV, against a bar of 0.40 and 1.71 for predicting no change", "least_change_taken_as_resolved": "0.8 eV"}}, "failed": {"a barrier's change between two metals on one substrate": "an error of 0.44 eV, against a bar of 0.40 and 0.38 for predicting no change", "work of separation": "an error in a change of 1.04 J/m², against a bar of 0.45 and 0.54 for predicting no change"}}, "known_limit": "Against measurements of liquid metals on crystals with a gap, this method's works of separation did worse than predicting no change. They are those of ideal, clean faces, and can be many times the measured ones, above all on diamond, SiC and nitrides. Our DFT code often warns that a k-mesh, which is shifted off Γ, lacks the crystal's symmetry. For 107 bulk crystals with that warning, the HSE06 gaps were within 0.1 eV of VASP's. Its effect on the slabs is untested.", "warnings": ["Nothing tests how far the two crystals would react in time, or whether this interface could be grown. Other faces, endings or oxygen contents can give very different values."], "caution": "Some of these results are doubtful; see the notes after them.", "substrate": {"formula": "CuGaSe2", "space_group": "I-42d", "lattice_lengths_A": [5.594, 5.594, 11.04], "face": "(101)", "cells_in_the_ending": 1, "outer_planes_before_relaxing": "Cu, Se at 0.6 Å, Cu at 1.2 Å, Se at 1.9 Å", "on_the_relaxed_bare_face": "each element's outermost atom lies at a depth of 0.0 Å for Se, 0.6 Å for Cu and 2.1 Å for Ga", "hse06_gap_eV": 1.36, "r2scan_rvv10_gap_without_spin_orbit_coupling_eV": 0.59, "spin_orbit_coupling_included": true, "bare_ionisation_energy_eV": 5.54, "bare_electron_affinity_eV": 4.18}, "film": {"formula": "CoGe2", "space_group": "Cmce", "lattice_lengths_A": [10.748, 5.582, 5.584], "face": "(110)", "cells_in_the_ending": 1, "outer_planes_before_relaxing": "Co, Ge₂ at 0.6 Å, CoGe at 1.3 Å, CoGe at 2.4 Å", "on_the_relaxed_bare_face": "each element's outermost atom lies at a depth of 0.0 Å for Co and 0.4 Å for Ge", "note": "The lattice lengths are the unstrained crystal's, and the bare levels the strained film's.", "bare_work_function_eV": 4.61}, "fit": "2 cells of CoGe₂(110) on 2 of CuGaSe₂(101), with [001] along [010], in 69.2 Å² and 140 atoms; the film is strained by +2.2% and +0.2% in the plane and −0.7% along its normal", "values": {"electron_barrier_eV": 0.52, "hole_barrier_eV": 0.85, "work_of_separation_J_per_m2": 1.27, "shortest_distance_across_A": 2.21, "interface_dipole_eV": -0.08}, "standard_errors": {}, "definitions": {"electron_barrier_eV": "The substrate's conduction edge less the Fermi level.", "hole_barrier_eV": "The Fermi level less the substrate's valence edge.", "work_of_separation_J_per_m2": "The energy to part the interface into two relaxed slabs, with the film still strained.", "shortest_distance_across_A": "The shortest distance between an atom of the substrate and one of the film.", "interface_dipole_eV": "How far joining raises the film's levels against the substrate's, from where a common vacuum level puts them."}, "search": ["the learned potential PET-MAD, with D3's dispersion, relaxed 120 placings of 6 pairs of endings, and has a work of separation of 1.49 J/m² for this one, against its own bare slabs", "CuGaSe₂ ends, before relaxing and in one cell of its face, in Cu, Se at 0.6 Å, Cu at 1.2 Å, Se at 1.9 Å", "CoGe₂ ends, before relaxing and in one cell of its face, in Co, Ge₂ at 0.6 Å, CoGe at 1.3 Å, CoGe at 2.4 Å"], "other_endings": ["with CuGaSe₂ ending in Se, Ga at 0.6 Å, Se at 1.3 Å, Ga at 1.9 Å, the search's own cells rank 0.19 J/m² behind in the same DFT, and that pair was taken no further", "with CoGe₂ ending in CoGe, Ge₂ at 0.8 Å, CoGe at 1.5 Å, CoGe at 2.6 Å, the search's own cells rank 0.24 J/m² behind in the same DFT, and that pair was taken no further"], "bonding": "shortest distance across 2.21 Å (Co–Se, the film's atom first); contacts within 1.17 times their covalent radii and 0.7 Å of both atoms' shortest: Co–Se 2.9 per nm² at 2.21–2.39 Å, Ge–Cu 7.2 per nm² at 2.36–2.57 Å, Co–Cu 7.2 per nm² at 2.44–2.84 Å", "structure": {"cell_A": [[5.594, 0.0, 0.0], [0.0, 12.377, 0.0], [0.0, 0.0, 50.4]], "symbols": "Se Ga Se Ga Se Cu Se Cu Se Ga Se Ga Se Cu Se Cu Se Ga Se Ga Se Cu Se Cu Se Ga Se Ga Se Cu Se Cu Se Ga Se Ga Se Cu Se Cu Se Ga Se Ga Se Cu Se Cu Se Ga Se Ga Se Cu Se Cu Se Ga Se Ga Se Cu Se Cu Se Ga Se Ga Se Cu Se Cu Se Ga Se Ga Se Cu Se Cu Ge Ge Co Ge Ge Co Ge Ge Co Ge Ge Co Ge Ge Co Ge Ge Co Ge Ge Co Ge Ge Co Ge Ge Co Ge Ge Co Ge Ge Co Ge Ge Co Ge Ge Co Ge Ge Co Ge Ge Co Ge Ge Co Ge Ge Co Ge Ge Co Ge Ge Co Ge Ge Co", "substrate_atoms": 80, "positions_from_the_learned_potential_A": [[4.21, 5.31, 6.78], [2.4, 0.84, 7.96], [1.31, 2.91, 7.79], [2.79, 4.66, 8.56], [4.28, 0.42, 9.34], [0.11, 2.34, 9.78], [4.2, 4.11, 10.48], [5.56, 5.98, 11.09], [1.39, 1.67, 11.71], [2.8, 3.53, 12.35], [1.38, 5.39, 12.98], [5.59, 1.06, 13.6], [4.2, 2.94, 14.24], [5.59, 4.79, 14.85], [1.42, 0.47, 15.47], [2.8, 2.33, 16.09], [1.4, 4.18, 16.7], [2.8, 6.06, 17.34], [4.17, 1.73, 17.97], [5.59, 3.59, 18.59], [4.2, 5.47, 19.23], [2.8, 1.13, 19.84], [1.42, 2.99, 20.46], [2.8, 4.86, 21.09], [4.2, 0.52, 21.69], [5.59, 2.4, 22.33], [4.17, 4.26, 22.96], [5.59, 6.12, 23.58], [1.4, 1.81, 24.22], [2.8, 3.66, 24.83], [1.42, 5.52, 25.45], [0.03, 1.16, 26.09], [4.23, 3.04, 26.64], [0.04, 4.88, 27.33], [1.39, 0.6, 27.99], [2.87, 2.45, 28.52], [1.41, 4.23, 29.23], [0.22, 0.15, 30.07], [3.97, 1.79, 30.52], [0.27, 3.17, 31.15], [1.41, 11.49, 6.78], [5.2, 7.03, 7.96], [4.11, 9.1, 7.79], [5.58, 10.85, 8.56], [1.48, 6.61, 9.34], [2.91, 8.52, 9.78], [1.4, 10.29, 10.48], [2.76, 12.17, 11.09], [4.19, 7.85, 11.71], [5.59, 9.72, 12.35], [4.17, 11.58, 12.98], [2.8, 7.25, 13.6], [1.4, 9.13, 14.24], [2.8, 10.98, 14.85], [4.22, 6.65, 15.47], [5.59, 8.52, 16.09], [4.2, 10.37, 16.7], [5.59, 12.24, 17.34], [1.38, 7.92, 17.97], [2.8, 9.78, 18.59], [1.4, 11.65, 19.23], [5.59, 7.32, 19.84], [4.22, 9.18, 20.46], [5.59, 11.05, 21.09], [1.4, 6.71, 21.69], [2.8, 8.58, 22.33], [1.38, 10.45, 22.96], [2.8, 12.31, 23.58], [4.2, 7.99, 24.22], [5.59, 9.85, 24.83], [4.22, 11.71, 25.45], [2.86, 7.34, 26.12], [1.44, 9.23, 26.6], [2.79, 11.12, 27.32], [4.19, 6.69, 28.03], [5.54, 8.67, 28.43], [4.35, 10.65, 29.14], [2.85, 6.07, 29.99], [1.68, 8.17, 29.98], [2.92, 9.94, 30.87], [3.45, 2.68, 43.62], [0.33, 3.03, 43.03], [2.04, 4.55, 42.64], [3.41, 6.49, 42.33], [0.61, 6.46, 42.22], [1.99, 8.39, 41.56], [3.89, 3.8, 41.37], [1.1, 4.28, 40.51], [4.78, 5.82, 40.3], [3.4, 7.73, 39.76], [0.58, 7.75, 39.74], [4.81, 3.51, 39.16], [2.88, 5.09, 38.94], [0.09, 5.58, 38.07], [2.0, 7.16, 37.84], [3.39, 2.88, 37.3], [0.59, 2.9, 37.28], [1.99, 4.84, 36.71], [3.89, 6.4, 36.52], [1.12, 6.88, 35.63], [4.73, 8.47, 35.4], [3.38, 4.2, 34.81], [0.56, 4.25, 34.87], [4.76, 6.17, 34.31], [2.92, 7.69, 33.96], [0.22, 8.1, 33.33], [1.89, 3.55, 33.06], [3.33, 5.38, 32.33], [0.48, 5.36, 32.41], [1.82, 7.22, 31.98], [3.45, 8.87, 43.62], [0.33, 9.22, 43.03], [2.04, 10.74, 42.64], [3.41, 0.3, 42.33], [0.61, 0.27, 42.22], [1.99, 2.21, 41.56], [3.89, 9.99, 41.37], [1.1, 10.47, 40.51], [4.78, 12.01, 40.3], [3.4, 1.54, 39.76], [0.58, 1.56, 39.74], [4.81, 9.7, 39.16], [2.88, 11.28, 38.94], [0.09, 11.77, 38.07], [2.0, 0.97, 37.84], [3.39, 9.07, 37.3], [0.59, 9.09, 37.28], [1.98, 11.03, 36.72], [3.91, 0.22, 36.5], [1.16, 0.71, 35.6], [4.81, 2.29, 35.36], [3.35, 10.38, 34.86], [0.54, 10.44, 34.85], [4.78, 12.35, 34.26], [2.95, 1.57, 33.98], [0.3, 1.81, 33.18], [1.88, 9.74, 33.06], [3.39, 11.59, 32.49], [0.65, 11.61, 32.26], [2.12, 1.12, 31.86]], "relaxed_positions_A": [[4.21, 5.31, 6.78], [2.4, 0.84, 7.96], [1.31, 2.91, 7.79], [2.79, 4.66, 8.56], [4.28, 0.42, 9.34], [0.11, 2.34, 9.78], [4.2, 4.11, 10.48], [5.56, 5.98, 11.09], [1.39, 1.67, 11.71], [2.8, 3.53, 12.35], [1.38, 5.39, 12.98], [5.59, 1.06, 13.6], [4.2, 2.94, 14.24], [5.59, 4.79, 14.85], [1.42, 0.47, 15.47], [2.8, 2.33, 16.09], [1.4, 4.18, 16.7], [2.8, 6.06, 17.34], [4.17, 1.73, 17.97], [5.59, 3.59, 18.59], [4.2, 5.47, 19.23], [2.8, 1.13, 19.84], [1.42, 2.99, 20.46], [2.8, 4.86, 21.09], [4.2, 0.52, 21.69], [5.59, 2.4, 22.33], [4.17, 4.26, 22.96], [5.59, 6.12, 23.58], [1.4, 1.81, 24.22], [2.8, 3.66, 24.83], [1.42, 5.52, 25.45], [0.03, 1.17, 26.09], [4.22, 3.04, 26.64], [0.04, 4.88, 27.33], [1.36, 0.6, 28.0], [2.86, 2.45, 28.54], [1.39, 4.24, 29.24], [0.25, 0.15, 30.11], [3.96, 1.79, 30.54], [0.26, 3.16, 31.16], [1.41, 11.49, 6.78], [5.2, 7.03, 7.96], [4.11, 9.1, 7.79], [5.58, 10.85, 8.56], [1.48, 6.61, 9.34], [2.91, 8.52, 9.78], [1.4, 10.29, 10.48], [2.76, 12.17, 11.09], [4.19, 7.85, 11.71], [5.59, 9.72, 12.35], [4.17, 11.58, 12.98], [2.8, 7.25, 13.6], [1.4, 9.13, 14.24], [2.8, 10.98, 14.85], [4.22, 6.65, 15.47], [5.59, 8.52, 16.09], [4.2, 10.37, 16.7], [5.59, 12.24, 17.34], [1.38, 7.92, 17.97], [2.8, 9.78, 18.59], [1.4, 11.65, 19.23], [5.59, 7.32, 19.84], [4.22, 9.18, 20.46], [5.59, 11.05, 21.09], [1.4, 6.71, 21.69], [2.8, 8.58, 22.33], [1.38, 10.45, 22.96], [2.8, 12.31, 23.58], [4.2, 7.99, 24.22], [5.59, 9.85, 24.83], [4.22, 11.71, 25.45], [2.85, 7.34, 26.11], [1.44, 9.23, 26.59], [2.78, 11.13, 27.32], [4.18, 6.69, 28.03], [5.54, 8.67, 28.42], [4.36, 10.66, 29.13], [2.87, 6.06, 30.03], [1.7, 8.16, 29.96], [2.99, 9.88, 30.88], [3.45, 2.69, 43.65], [0.33, 3.04, 43.06], [2.04, 4.56, 42.67], [3.41, 6.5, 42.36], [0.62, 6.46, 42.25], [1.99, 8.4, 41.58], [3.89, 3.8, 41.4], [1.11, 4.28, 40.54], [4.78, 5.82, 40.33], [3.4, 7.73, 39.79], [0.58, 7.75, 39.76], [4.81, 3.52, 39.19], [2.88, 5.09, 38.97], [0.09, 5.59, 38.1], [2.0, 7.16, 37.87], [3.39, 2.89, 37.33], [0.6, 2.9, 37.3], [1.99, 4.86, 36.73], [3.89, 6.4, 36.52], [1.12, 6.88, 35.63], [4.75, 8.43, 35.4], [3.39, 4.18, 34.82], [0.57, 4.22, 34.89], [4.76, 6.15, 34.27], [2.89, 7.68, 34.0], [0.1, 8.17, 33.25], [1.91, 3.52, 33.02], [3.3, 5.43, 32.37], [0.51, 5.37, 32.44], [1.8, 7.27, 31.98], [3.45, 8.88, 43.65], [0.33, 9.23, 43.06], [2.04, 10.75, 42.67], [3.41, 0.31, 42.36], [0.62, 0.28, 42.25], [1.99, 2.21, 41.58], [3.89, 9.99, 41.4], [1.11, 10.47, 40.54], [4.78, 12.01, 40.33], [3.4, 1.54, 39.79], [0.58, 1.56, 39.76], [4.81, 9.71, 39.19], [2.88, 11.28, 38.97], [0.09, 11.78, 38.1], [2.0, 0.97, 37.87], [3.39, 9.07, 37.33], [0.6, 9.09, 37.3], [1.98, 11.06, 36.73], [3.91, 0.21, 36.51], [1.15, 0.7, 35.62], [4.81, 2.25, 35.36], [3.35, 10.36, 34.87], [0.54, 10.41, 34.87], [4.78, 12.34, 34.23], [2.94, 1.55, 34.01], [0.26, 1.82, 33.19], [1.88, 9.7, 33.04], [3.34, 11.56, 32.5], [0.63, 11.63, 32.32], [2.1, 1.12, 31.89]], "largest_force_eV_per_A": 0.011}, "notes_on_the_results": {"warnings": ["Alone, the slab of CoGe₂ has rearranged, moving an atom of Co by 2.1 Å. Its bare levels are that slab's, and the work is measured against it.", "The joined cell is the search's own, and wasn't started again from the lower bare film, so it may not be the lowest. A lower one would have a higher work, and could have another line-up and dipole.", "The comparison with measurements had each search's own bare slabs and joined cell, so it doesn't test a work that is found this way."]}, "run_times": ["structure search with the learned potential PET-MAD and D3 (140 atoms): 354 s on 16 vCPUs (Intel Xeon).", "r²SCAN+rVV10 potentials and edges of a bulk crystal in our DFT code (8 atoms): 7 s on 16 vCPUs (AMD EPYC).", "HSE06 band edges of a bulk crystal in our DFT code (8 atoms): 14 s on 16 vCPUs (AMD EPYC).", "r²SCAN+rVV10 relaxation of a slab in our DFT code, 7 runs (60 to 140 atoms): 111 to 1,457 s each on 16 vCPUs (Intel Xeon).", "r²SCAN+rVV10 single point of a slab in our DFT code, 3 runs (140 atoms): 194 to 417 s each on 60 vCPUs (Intel Xeon).", "r²SCAN+rVV10 single point of a slab in our DFT code, 4 runs (60 to 80 atoms): 83 to 274 s each on 16 vCPUs (Intel Xeon).", "r²SCAN+rVV10 relaxation of the film that starts from the table's slab in our DFT code (60 atoms): 255 s on 16 vCPUs (Intel Xeon).", "r²SCAN+rVV10 single point of the film that starts from the table's slab in our DFT code (60 atoms): 150 s on 16 vCPUs (Intel Xeon).", "HSE06 band edges of CuGaSe₂, at listed points and over the zone, in our DFT code (8 atoms): 13 s on 16 vCPUs (AMD EPYC)."]}